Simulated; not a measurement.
{"series": "Adsorption of XeF2 on fluorinated crystalline oxides", "what_changes": "the oxide", "about": "These values are gathered from the members' own records, and the series may have further members that aren't given here. A pair of members is compared in the methods that have both. The methods disagree on it if two put it in opposite orders, each by more than any stated margin, and it's otherwise too close to tell if one is within that margin. Signs are counted likewise. A percentage is null where the mean size is within the margin. Agreement between methods doesn't show that they're right.", "quantities": [{"quantity": "adsorption energy, in eV", "methods_and_checks": ["Plane-wave PAW DFT, with one adsorbate in a periodic slab's cell. A learned potential proposed the poses, r²SCAN+rVV10 relaxed the best, and the other functionals took its lowest structure, which they relaxed again on metals and left as it was elsewhere, so another form may be lower in them. Each value is for the lowest structure found in which the adsorbate stays whole, counted from the clean slab and the free adsorbate, and is negative for binding. A member that reacted in every start, or in effect in its lowest structure, is missing. Reactions weren't searched for and no barrier was calculated, so a member with no remark on a lower product may be only metastable too. Members can also differ in their cell, as each one's coverage shows, and unlike surfaces in their slab's thickness and in how fully they're ended."], "members": [{"member": "fluorinated α-Al₂O₃(0001), with 15.3 bridging F per nm²", "note": "0.7 per nm²; no bond to the surface; its class is unchecked against measurements", "r²SCAN+rVV10": -0.27, "rev-vdW-DF2": -0.21, "RPBE-D3": -0.22, "HSE06-D3": -0.3, "ωB97M-V": -0.27}, {"member": "α-cristobalite SiO₂(101) with 4.9 F per nm²", "note": "0.6 per nm²; no bond to the surface; its class is unchecked against measurements", "r²SCAN+rVV10": -0.38, "rev-vdW-DF2": -0.28, "RPBE-D3": -0.24, "HSE06-D3": -0.34, "ωB97M-V": -0.37}, {"member": "fluorinated anatase TiO₂(101), with 5.2 terminal F and 5.2 bridging F per nm²", "note": "0.9 per nm²; no bond to the surface; its class is unchecked against measurements", "r²SCAN+rVV10": -0.36, "rev-vdW-DF2": -0.24, "RPBE-D3": -0.22, "HSE06-D3": -0.34, "ωB97M-V": -0.36}, {"member": "fluorinated wurtzite ZnO(10-10), with 11.9 F per nm²", "note": "0.7 per nm²; F bonded to the surface's Zn at 2.17 Å; counted from a metastable form of the clean slab; the search also met a lower product of a reaction, at -1.33 eV in r²SCAN+rVV10; its class is unchecked against measurements", "r²SCAN+rVV10": -0.78, "rev-vdW-DF2": -0.52, "RPBE-D3": -0.37, "HSE06-D3": -0.62, "ωB97M-V": -0.77}, {"member": "fluorinated β-Ga₂O₃(010), with 2.9 terminal F and 8.7 bridging F per nm²", "note": "0.7 per nm²; F bonded to the surface's Ga at 1.91 Å; counted from a metastable form of the clean slab; its class is unchecked against measurements", "r²SCAN+rVV10": -1.27, "rev-vdW-DF2": -0.98, "RPBE-D3": -0.76, "HSE06-D3": -1.15, "ωB97M-V": -1.29}, {"member": "fluorinated bixbyite Y₂O₃(111), with 3.1 bridging F per nm²", "note": "0.5 per nm²; F bonded to the surface's Y at 2.42 Å; the search also met a lower product of a reaction, at -3.62 eV in r²SCAN+rVV10; its class is unchecked against measurements", "r²SCAN+rVV10": -0.78, "rev-vdW-DF2": -0.62, "RPBE-D3": -0.47, "HSE06-D3": -0.72, "ωB97M-V": -0.78}, {"member": "fluorinated monoclinic ZrO₂(-111), with 18.0 F per nm²", "note": "0.8 per nm²; F bonded to the surface's Zr at 2.23 Å, with 1 Zr–F bond of the slab opened; counted from a metastable form of the clean slab; its class is unchecked against measurements", "r²SCAN+rVV10": -0.94, "rev-vdW-DF2": -0.74, "RPBE-D3": -0.51, "HSE06-D3": -0.98, "ωB97M-V": -1.06}, {"member": "fluorinated bixbyite In₂O₃(111), with 3.4 bridging F per nm²", "note": "0.6 per nm²; F bonded to the surface's In at 2.27 Å; the search also met a lower product of a reaction, at -1.14 eV in r²SCAN+rVV10; its class is unchecked against measurements", "r²SCAN+rVV10": -0.87, "rev-vdW-DF2": -0.69, "RPBE-D3": -0.58, "HSE06-D3": -0.82, "ωB97M-V": -0.89}, {"member": "fluorinated rutile SnO₂(110), with 4.7 terminal F and 4.7 bridging F per nm²", "note": "0.8 per nm²; no bond to the surface; its class is unchecked against measurements", "r²SCAN+rVV10": -0.48, "rev-vdW-DF2": -0.33, "RPBE-D3": -0.24, "HSE06-D3": -0.44, "ωB97M-V": -0.51}, {"member": "fluorinated monoclinic HfO₂(-111), with 18.3 F per nm²", "note": "0.8 per nm²; F bonded to the surface's Hf at 2.19 Å, with 1 Hf–F bond of the slab opened; counted from a metastable form of the clean slab; its class is unchecked against measurements", "r²SCAN+rVV10": -0.99, "rev-vdW-DF2": -0.74, "RPBE-D3": -0.49, "HSE06-D3": -0.99, "ωB97M-V": -1.08}], "agreement": {"margin": 0.05, "all methods": {"on_each_member's_sign": {"agree": 10, "disagree": 0}, "on_each_pair's_order": {"agree": 33, "disagree": 2, "too_close_to_tell": 10}}, "rev-vdW-DF2 against r²SCAN+rVV10": {"on_each_member's_sign": {"agree": 10, "disagree": 0}, "on_each_pair's_order": {"agree": 38, "disagree": 0, "too_close_to_tell": 7}, "mean_difference": 0.177, "mean_absolute_difference_as_percent_of_the_mean_size": 24.9, "mean_absolute_difference_in_changes_between_members_as_percent_of_their_mean_size": 23.1}, "RPBE-D3 against r²SCAN+rVV10": {"on_each_member's_sign": {"agree": 10, "disagree": 0}, "on_each_pair's_order": {"agree": 33, "disagree": 2, "too_close_to_tell": 10}, "mean_difference": 0.302, "mean_absolute_difference_as_percent_of_the_mean_size": 42.4, "mean_absolute_difference_in_changes_between_members_as_percent_of_their_mean_size": 49.7}, "HSE06-D3 against r²SCAN+rVV10": {"on_each_member's_sign": {"agree": 10, "disagree": 0}, "on_each_pair's_order": {"agree": 40, "disagree": 0, "too_close_to_tell": 5}, "mean_difference": 0.042, "mean_absolute_difference_as_percent_of_the_mean_size": 7.9, "mean_absolute_difference_in_changes_between_members_as_percent_of_their_mean_size": 18.6}, "ωB97M-V against r²SCAN+rVV10": {"on_each_member's_sign": {"agree": 10, "disagree": 0}, "on_each_pair's_order": {"agree": 42, "disagree": 0, "too_close_to_tell": 3}, "mean_difference": -0.026, "mean_absolute_difference_as_percent_of_the_mean_size": 4.2, "mean_absolute_difference_in_changes_between_members_as_percent_of_their_mean_size": 12.1}}}]}